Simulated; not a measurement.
{"material": "amorphous Si₅₆Mg₃₉Al₅ oxide", "family": "silicate, aluminate and oxynitride glasses", "design": {"Al": 5, "Mg": 39, "Sr": 0, "La": 0, "Y": 0, "Sc": 0, "Ta": 0, "Ti": 0, "nitrogen": 0}, "nominal_atomic_percent": {"Si": 21.66, "Mg": 15.09, "Al": 1.93, "O": 61.31}, "method": "One small cell of this glass, which a learned potential quenched from the melt. r²SCAN in the DFT code relaxed the atoms without spin, in a cell whose volume the potential had set, and HSE06 was run on the result. A gap lies between a cell's highest filled and lowest empty levels at Γ, so tail and defect states count. The formation energy is from the elements' crystals and O₂ and N₂ molecules, with no correction. The quench is many orders of magnitude faster than any real melt's, and the glass has no hydrogen or pores, so a deposited film may be denser or lighter. This composition may crystallise or unmix when it is really melted.", "check_against_measurements": "None of these values has been checked against measurements.", "atoms_in_the_cell": {"Al": 2, "Mg": 12, "O": 49, "Si": 17}, "shows_crystalline_order": false, "formation_energy_ev_per_atom": -2.948, "r2scan_gap_ev": 4.366, "hse06_gap_ev": 5.473, "relaxation": {"converged": true, "steps": 6, "energy_change_ev": -0.094, "largest_force_left_ev_per_angstrom": 0.043}, "structure_from_the_learned_potential": {"cubic_cell_side_angstrom": 10.182, "positions_angstrom": {"Al": [[0.821, 5.032, 6.757], [1.898, 3.742, 1.668]], "Mg": [[1.443, 7.18, 9.018], [5.285, 1.4, 7.673], [6.417, 8.406, 7.829], [1.408, 7.656, 4.599], [0.55, 9.933, 9.001], [6.886, 6.363, 5.922], [2.856, 0.308, 6.477], [8.178, 0.242, 1.359], [7.244, 5.225, 2.839], [7.569, 3.063, 0.646], [0.216, 1.844, 6.57], [8.298, 6.185, 9.926]], "O": [[7.242, 9.321, 4.522], [5.073, 6.686, 1.38], [0.255, 6.579, 6.032], [8.373, 4.259, 9.437], [2.009, 5.414, 8.142], [1.628, 9.997, 2.898], [0.088, 6.657, 0.05], [0.271, 8.305, 7.924], [7.423, 5.093, 7.153], [0.581, 7.677, 2.526], [3.654, 1.319, 3.625], [1.93, 4.334, 5.629], [9.211, 9.721, 2.986], [7.411, 2.523, 7.693], [4.312, 3.795, 4.477], [4.125, 9.968, 8.005], [4.415, 5.38, 9.453], [1.481, 2.505, 2.817], [4.845, 8.422, 3.947], [6.678, 8.679, 2.001], [6.162, 1.905, 4.207], [4.816, 9.076, 0.228], [8.685, 1.341, 4.836], [1.487, 1.149, 5.199], [3.524, 4.413, 1.545], [9.797, 8.983, 5.378], [3.391, 6.361, 4.788], [3.564, 3.105, 8.524], [1.673, 1.32, 8.089], [2.816, 8.66, 5.62], [4.331, 1.647, 6.074], [10.067, 9.733, 0.7], [8.604, 6.074, 1.766], [7.932, 1.967, 2.292], [9.785, 3.786, 7.151], [1.559, 3.023, 0.077], [5.289, 7.544, 6.397], [3.327, 1.025, 10.12], [6.194, 4.392, 1.214], [6.866, 6.762, 3.985], [0.934, 5.114, 2.117], [4.214, 4.945, 6.826], [2.286, 8.819, 9.567], [8.036, 7.692, 6.882], [7.88, 3.924, 4.092], [9.374, 0.739, 7.869], [6.855, 7.574, 9.701], [7.736, 1.28, 9.967], [6.752, 0.108, 7.834]], "Si": [[0.395, 9.297, 2.147], [4.146, 7.794, 5.291], [8.731, 9.914, 4.533], [2.449, 2.132, 9.288], [3.527, 4.73, 8.275], [6.412, 8.258, 3.6], [7.682, 2.374, 3.849], [4.636, 2.176, 4.597], [8.244, 3.961, 7.837], [0.02, 6.306, 1.633], [7.903, 1.075, 8.372], [3.616, 9.702, 9.509], [2.012, 1.266, 3.659], [3.442, 4.81, 5.378], [4.773, 5.129, 0.882], [5.85, 7.961, 0.729], [9.59, 7.892, 6.66]]}}, "structure_relaxed_by_dft": {"cubic_cell_side_angstrom": 10.182, "positions_angstrom": {"Al": [[0.828, 5.031, 6.734], [1.898, 3.728, 1.652]], "Mg": [[1.466, 7.181, 9.025], [5.373, 1.345, 7.544], [6.426, 8.367, 7.861], [1.429, 7.627, 4.591], [0.577, 9.929, 9.009], [6.86, 6.332, 5.927], [2.861, 0.35, 6.489], [8.227, 0.286, 1.368], [7.269, 5.228, 2.865], [7.559, 3.06, 0.64], [0.278, 1.876, 6.619], [8.282, 6.156, 9.989]], "O": [[7.224, 9.295, 4.52], [5.008, 6.687, 1.376], [0.255, 6.585, 6.009], [8.38, 4.245, 9.444], [2.025, 5.44, 8.107], [1.627, 9.994, 2.933], [0.095, 6.658, 0.056], [0.265, 8.298, 7.926], [7.392, 5.059, 7.155], [0.599, 7.678, 2.544], [3.635, 1.348, 3.591], [1.928, 4.321, 5.607], [9.204, 9.716, 2.991], [7.425, 2.498, 7.695], [4.301, 3.82, 4.427], [4.147, 10.016, 7.999], [4.423, 5.388, 9.433], [1.443, 2.497, 2.802], [4.807, 8.456, 3.989], [6.637, 8.646, 2.018], [6.148, 1.911, 4.181], [4.831, 9.084, 0.183], [8.641, 1.331, 4.828], [1.501, 1.183, 5.205], [3.549, 4.348, 1.513], [9.77, 8.997, 5.396], [3.37, 6.372, 4.804], [3.546, 3.118, 8.522], [1.705, 1.311, 8.082], [2.795, 8.664, 5.661], [4.308, 1.69, 6.045], [10.081, 9.737, 0.716], [8.636, 6.069, 1.806], [7.946, 1.998, 2.294], [9.791, 3.797, 7.164], [1.53, 3.036, 0.054], [5.267, 7.534, 6.431], [3.294, 1.041, 10.143], [6.225, 4.439, 1.207], [6.79, 6.742, 3.998], [0.984, 5.138, 2.122], [4.232, 4.916, 6.799], [2.303, 8.838, 9.542], [8.035, 7.656, 6.884], [7.873, 3.923, 4.132], [9.415, 0.75, 7.894], [6.842, 7.546, 9.732], [7.727, 1.26, 9.961], [6.818, 0.06, 7.804]], "Si": [[0.4, 9.295, 2.169], [4.125, 7.801, 5.329], [8.708, 9.909, 4.532], [2.443, 2.15, 9.285], [3.54, 4.73, 8.251], [6.366, 8.247, 3.613], [7.675, 2.384, 3.849], [4.617, 2.197, 4.555], [8.239, 3.954, 7.848], [0.045, 6.307, 1.635], [7.932, 1.058, 8.37], [3.624, 9.744, 9.503], [2.001, 1.281, 3.653], [3.441, 4.809, 5.366], [4.776, 5.119, 0.87], [5.814, 7.946, 0.739], [9.585, 7.888, 6.656]]}}, "run_times": ["a learned potential's quench at 7 K/ps in LAMMPS, 4 melts to a run, 4 runs (398 to 401 atoms): 4,265 to 4,603 s each on 4 vCPUs (AMD EPYC).", "a learned potential's quench of 6 small cells in LAMMPS (80 atoms): 217 s on 4 vCPUs (AMD EPYC).", "r²SCAN relaxation, 6 runs (80 to 83 atoms): 18 to 56 s each on 16 vCPUs (AMD EPYC, Intel Xeon).", "r²SCAN single point, 6 runs (80 to 83 atoms): 8 to 18 s each on 16 vCPUs (Intel Xeon).", "HSE06 single point, 6 runs (80 to 83 atoms): 21 to 42 s each on 16 vCPUs (Intel Xeon)."]}